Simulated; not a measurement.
{"material": "amorphous Si₇₉Sc₂₁ oxynitride with 28% N", "family": "silicate, aluminate and oxynitride glasses", "design": {"Al": 0, "Mg": 0, "Sr": 0, "La": 0, "Y": 0, "Sc": 21, "Ta": 0, "Ti": 0, "nitrogen": 28}, "nominal_atomic_percent": {"Si": 29.67, "Sc": 7.89, "O": 44.96, "N": 17.48}, "method": "One small cell of this glass, which a learned potential quenched from the melt. r²SCAN in the DFT code relaxed the atoms without spin, in a cell whose volume the potential had set, and HSE06 was run on the result. A gap lies between a cell's highest filled and lowest empty levels at Γ, so tail and defect states count. The formation energy is from the elements' crystals and O₂ and N₂ molecules, with no correction. The quench is many orders of magnitude faster than any real melt's, and the glass has no hydrogen or pores, so a deposited film may be denser or lighter. This composition may crystallise, unmix or lose nitrogen when it is really melted.", "check_against_measurements": "None of these values has been checked against measurements.", "atoms_in_the_cell": {"N": 14, "O": 36, "Sc": 6, "Si": 24}, "shows_crystalline_order": false, "formation_energy_ev_per_atom": -2.449, "r2scan_gap_ev": 2.242, "hse06_gap_ev": 3.446, "relaxation": {"converged": true, "steps": 6, "energy_change_ev": -0.096, "largest_force_left_ev_per_angstrom": 0.025}, "structure_from_the_learned_potential": {"cubic_cell_side_angstrom": 10.113, "positions_angstrom": {"N": [[9.372, 0.483, 3.121], [2.769, 9.165, 3.675], [7.579, 9.165, 3.939], [5.578, 6.774, 1.29], [5.143, 8.878, 5.086], [8.602, 9.986, 0.865], [7.691, 0.813, 8.31], [1.0, 1.411, 0.833], [8.431, 7.439, 2.062], [0.376, 1.362, 8.137], [1.033, 4.685, 5.276], [3.669, 1.883, 1.745], [8.91, 3.482, 3.829], [4.995, 0.591, 7.368]], "O": [[2.545, 3.971, 0.764], [6.226, 9.255, 10.1], [0.021, 6.393, 0.168], [4.272, 3.983, 3.255], [6.66, 5.488, 7.844], [0.891, 7.35, 4.839], [6.384, 2.636, 2.623], [9.278, 6.137, 6.821], [1.475, 6.855, 7.347], [3.819, 8.741, 0.22], [7.183, 7.358, 6.047], [6.152, 3.009, 7.351], [4.354, 4.319, 8.841], [4.605, 7.871, 7.647], [9.15, 0.199, 5.983], [8.728, 2.629, 1.358], [1.667, 4.324, 8.391], [1.199, 9.077, 9.229], [7.416, 1.727, 4.966], [2.924, 6.355, 3.445], [5.67, 1.883, 9.655], [4.518, 4.873, 6.273], [0.969, 7.768, 2.268], [9.043, 2.74, 6.614], [5.15, 9.394, 2.296], [2.834, 1.052, 8.977], [7.443, 4.929, 1.97], [8.33, 8.365, 8.738], [3.011, 6.204, 9.94], [4.624, 1.213, 4.031], [6.409, 6.716, 3.743], [1.454, 3.151, 2.994], [7.45, 4.623, 5.61], [0.159, 5.373, 2.612], [2.77, 2.266, 6.539], [2.926, 9.605, 6.801]], "Sc": [[1.037, 3.108, 7.053], [4.406, 0.685, 0.308], [2.929, 7.847, 8.679], [3.278, 4.748, 4.824], [10.011, 7.446, 8.676], [3.828, 5.643, 1.764]], "Si": [[5.219, 8.371, 0.98], [7.622, 5.917, 6.597], [2.849, 4.671, 9.388], [6.154, 1.593, 8.158], [8.385, 0.433, 4.55], [6.985, 6.465, 2.228], [4.305, 9.703, 3.755], [6.567, 8.027, 4.707], [0.686, 6.258, 6.025], [1.22, 0.614, 9.37], [1.954, 7.769, 3.601], [9.056, 1.147, 7.324], [8.498, 9.151, 2.439], [9.51, 1.197, 1.54], [0.354, 4.189, 3.689], [7.809, 3.423, 2.441], [2.131, 2.542, 1.596], [4.776, 2.413, 2.927], [4.578, 9.134, 6.671], [9.973, 6.702, 1.728], [8.116, 3.175, 5.299], [7.74, 9.629, 9.52], [3.319, 1.008, 7.348], [5.39, 4.449, 7.571]]}}, "structure_relaxed_by_dft": {"cubic_cell_side_angstrom": 10.113, "positions_angstrom": {"N": [[9.395, 0.471, 3.122], [2.764, 9.181, 3.686], [7.596, 9.166, 3.937], [5.562, 6.776, 1.312], [5.145, 8.88, 5.074], [8.608, 10.004, 0.872], [7.676, 0.825, 8.317], [1.003, 1.411, 0.831], [8.426, 7.446, 2.035], [0.369, 1.331, 8.132], [1.052, 4.688, 5.271], [3.675, 1.887, 1.751], [8.915, 3.484, 3.823], [4.986, 0.567, 7.402]], "O": [[2.55, 3.973, 0.771], [6.238, 9.264, 10.101], [0.032, 6.394, 0.162], [4.272, 3.993, 3.264], [6.648, 5.492, 7.835], [0.875, 7.35, 4.837], [6.384, 2.639, 2.609], [9.267, 6.141, 6.823], [1.484, 6.838, 7.334], [3.834, 8.725, 0.199], [7.171, 7.356, 6.051], [6.118, 3.007, 7.35], [4.339, 4.315, 8.83], [4.604, 7.849, 7.635], [9.138, 0.181, 5.993], [8.735, 2.633, 1.356], [1.663, 4.279, 8.407], [1.194, 9.066, 9.241], [7.425, 1.73, 4.955], [2.913, 6.361, 3.434], [5.655, 1.893, 9.662], [4.504, 4.893, 6.281], [0.952, 7.791, 2.261], [9.046, 2.727, 6.61], [5.147, 9.423, 2.273], [2.825, 1.026, 8.989], [7.437, 4.928, 1.979], [8.363, 8.39, 8.75], [3.005, 6.184, 9.949], [4.641, 1.225, 4.035], [6.433, 6.725, 3.74], [1.443, 3.154, 2.985], [7.458, 4.613, 5.608], [0.156, 5.383, 2.609], [2.773, 2.256, 6.57], [2.937, 9.58, 6.802]], "Sc": [[1.05, 3.079, 7.06], [4.402, 0.684, 0.308], [2.948, 7.852, 8.672], [3.287, 4.783, 4.819], [10.021, 7.451, 8.683], [3.815, 5.648, 1.768]], "Si": [[5.226, 8.374, 0.968], [7.614, 5.912, 6.592], [2.839, 4.655, 9.393], [6.141, 1.591, 8.163], [8.405, 0.432, 4.546], [6.992, 6.471, 2.225], [4.298, 9.717, 3.744], [6.573, 8.032, 4.703], [0.677, 6.262, 6.025], [1.221, 0.602, 9.374], [1.924, 7.803, 3.599], [9.042, 1.137, 7.327], [8.504, 9.159, 2.439], [9.521, 1.202, 1.554], [0.358, 4.205, 3.686], [7.814, 3.421, 2.431], [2.134, 2.537, 1.595], [4.777, 2.423, 2.928], [4.585, 9.124, 6.664], [9.972, 6.713, 1.718], [8.13, 3.168, 5.297], [7.748, 9.643, 9.528], [3.315, 0.978, 7.355], [5.38, 4.453, 7.574]]}}, "run_times": ["a learned potential's quench at 7 K/ps in LAMMPS, 4 melts to a run, 4 runs (397 to 402 atoms): 3,613 to 6,089 s each on 4 vCPUs (AMD EPYC, Intel Xeon).", "a learned potential's quench of 6 small cells in LAMMPS (80 atoms): 269 s on 4 vCPUs (AMD EPYC).", "r²SCAN relaxation, 6 runs (77 to 80 atoms): 16 to 42 s each on 16 vCPUs (AMD EPYC, Intel Xeon).", "r²SCAN single point, 6 runs (77 to 80 atoms): 7 to 13 s each on 16 vCPUs (AMD EPYC).", "HSE06 single point, 6 runs (77 to 80 atoms): 14 to 35 s each on 16 vCPUs (AMD EPYC)."]}